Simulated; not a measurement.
{"property": "local vibrational modes of a defect", "host": "silicon", "formula": "Si", "defect": "C on a site of Si paired with Pt on a site of Si", "symbol": "C_Si–Pt_Si", "charge": "0", "space_group_of_the_host": "Fd-3m", "series": ["Local modes of C on a site of Si paired with another defect, in silicon", "Local modes of C_Si–Pt_Si in silicon, by charge", "Local modes of C_Si–Pt_Si(0) across hosts"], "method": "Every value is calculated by DFT, and not measured, in the plane-wave PAW program VASP 6.6.1, and is in the meta-GGA r²SCAN unless it's under another method's name. The cell has 216 sites, on the lattice of r²SCAN in our DFT code, with one mean-value k-point, a cutoff of 500 eV and the PAW files C_GW_new, Pt_sv_GW and Si. Each run began with a rough one in PBEsol. The form and spin that it starts from were the lowest at this charge in HSE06, in a search of many sites, shapes and spins in our DFT code, on an earlier build, in which this charge is stable for some Fermi levels. That leaves out states whose carrier spreads into the host's bands. Such a search misses a lower form in about 4% of cases. r²SCAN relaxed that start, and moved the light atom (C#1) by ±0.02 Å along three axes. The other force constants began as the perfect supercell's in r²SCAN, with guessed springs for new bonds. Those that a local mode needs were then calculated, by further moves along it, until at least 95% of it lay along calculated moves. That analysis is by our own code. To compare methods, r²SCAN, the screened hybrid HSE06 and the GGAs PBEsol and RPBE were each set to relax the defect in a cell of 64 sites with one k-point, and to move it there along the highest of those modes, up to three (only the highest of a degenerate set), allowing for a small change in their shape. All keep that one lattice. Each method's own would change its values. There is no dispersion term, spin–orbit coupling, temperature or zero-point expansion of the lattice.", "lab_check": "For modes of heavier atoms, r²SCAN passed a check against 45 measured lines in semiconductors, with none in an oxide. It found no mode for one. Its harmonic values of the rest were 2.0% off on average and 9% at worst, and its changes between defects in one host were 8% off, with the right sign in 269 of the 270 that were over 3%. HSE06 was about 2% off, and PBEsol and RPBE 3 to 4% too low. Over both H and heavier atoms, 45 isotope shifts were 4.6% off. Most of the measured lines were read in abstracts, reviews and tables, and no mode in a gap of the host's bands was among them.", "known_error": "In four defects in silicon, a 2×2×2 k-mesh changed the local modes in this cell by at most 1.3%. But it changed the two of H beside Pt by 6% and 25%, and H beside Ag didn't converge on it, so a defect with a deep level and a soft bond can be much further off. Harder PAW files at 950 eV changed 115 defects' modes by 0.5% on average and 7% at most. Moving every atom changed three defects' by at most 0.2%. A mode near a band's edge can count as local in one cell and not in another, and one can be missed if it's weakly localised, above all in a gap, or if it lies mostly on a displaced neighbour. Under 1,000 cm⁻¹ HSE06's values, which come from its forces, are now and then rough. ", "definitions": "A local mode here lies outside the perfect crystal's phonon bands (over 1% above their top, or in a gap and 2.5% clear of them), and has at least 30% of its kinetic energy on the light atoms and their neighbours. The defect's other atoms may have modes of their own, which are given apart, and only where they were calculated and lie over 2% above the bands. The point group is that of the atoms within about 3 Å of the defect, to 0.05 Å. Modes that it makes degenerate are given as one, at their mean, since the cell's shape and its k-points can split them, and can lower the point group too. Wavenumbers are harmonic unless they're called anharmonic, and are for each element's commonest isotope. Whether a mode shows in infrared absorption or Raman scattering isn't calculated. A light atom's force constants and own wavenumbers are with every other atom held, along its three principal axes, and aren't lines of a spectrum. Its quartiles are those of the wavenumbers among which its kinetic energy along that axis is shared once all atoms move. Inside the host's bands these are rough, since they rest mostly on the perfect crystal's force constants, and are no sharp lines. A small v is a vacancy.", "notes": ["HSE06 has no value for a mode that may mix strongly with others in that method, or that it found unstable.", "PBEsol has no value for a mode that may mix strongly with others in that method, or that it found unstable.", "RPBE has no value for a mode that may mix strongly with others in that method, or that it found unstable."], "structure_in_r²SCAN": {"shape": "One C lies on a 4-fold site of Si, with 3 Si at 1.94 to 1.96 Å and 1 Pt at 2.17 Å. One Pt lies 0.46 Å from a 4-fold site of Si, with 1 C at 2.17 Å and 3 Si at 2.36 to 2.38 Å. Those two atoms are 2.17 Å apart.", "point_group": "C3v", "atoms_Å": {"C#1": "0.000 0.000 0.000", "Si#2": "1.238 1.060 -1.058", "Si#3": "-1.070 -1.259 -1.052", "Si#4": "-1.068 1.052 1.261", "Pt#5": "1.216 -1.268 1.270"}, "largest_force_left_eV/Å": 0.003}, "electrons_in_r²SCAN": {"net_spin_μB": 0, "least_gap_within_one_spin_at_the_k_point_eV": 0.67, "energies_of_other_net_spins_above_it_unrelaxed_with_64_sites_and_one_k_point_eV": {"2 μB": 0.59}}, "top_of_the_host's_phonon_bands_in_r²SCAN": "519 cm⁻¹, from the force constants of a perfect cell of 216 sites.", "local_modes": [{"r²SCAN_wavenumber_cm⁻¹": 629, "degeneracy": 2, "split_in_this_cell_into_cm⁻¹": [638, 621], "lies": "21% above the host's phonon bands", "shares_of_its_kinetic_energy": {"C#1": 0.77, "Si#2": 0.08, "Si#3": 0.07, "Si#4": 0.07}, "isotopes_in_r²SCAN": [{"change": "¹³C in place of ¹²C at C#1", "wavenumber_cm⁻¹": 611, "shift_cm⁻¹": -18.9}], "by_method_with_64_sites_and_one_k_point_cm⁻¹": {"r²SCAN": 669, "HSE06": 675, "PBEsol": 681, "RPBE": 673}, "methods'_range_as_%_of_their_mean": 1.8}, {"r²SCAN_wavenumber_cm⁻¹": 538, "degeneracy": 1, "lies": "4% above the host's phonon bands", "shares_of_its_kinetic_energy": {"C#1": 0.79, "Si#4": 0.04, "Si#3": 0.04, "Si#2": 0.03}, "moves_for_a_longest_of_1": {"C#1": "-0.66 0.53 -0.53", "Si#2": "0.07 -0.07 0.08", "Si#3": "0.11 -0.04 0.09", "Si#4": "0.11 -0.09 0.04"}, "changes_of_bonds_with_those_moves": {"C#1–Si#2": -0.19, "C#1–Si#4": -0.39, "C#1–Si#3": -0.38, "C#1–Pt#5": 1.02}, "direction_of_C#1's_move": "6° from a ⟨111⟩ direction", "isotopes_in_r²SCAN": [{"change": "¹³C in place of ¹²C at C#1", "no_value": "It then mixes with other modes, or no longer counts as local."}], "note": "In a cell of 64 sites with one k-point it changed its shape, or by over 6%, so its value is less sure, and the methods aren't compared on it."}], "light_atoms_in_r²SCAN": [{"atom": "C#1", "neighbours_Å": {"Si#2": 1.944, "Si#4": 1.958, "Si#3": 1.959, "Pt#5": 2.168}, "principal_axes": [{"axis": "0.69 0.51 -0.52", "force_constant_eV/Å²": 14.7, "own_wavenumber_cm⁻¹": 577, "quartiles_cm⁻¹": [640, 640, 640]}, {"axis": "-0.01 -0.71 -0.71", "force_constant_eV/Å²": 13.9, "own_wavenumber_cm⁻¹": 562, "quartiles_cm⁻¹": [620, 620, 620]}, {"axis": "0.73 -0.49 0.48", "force_constant_eV/Å²": 11.6, "own_wavenumber_cm⁻¹": 512, "quartiles_cm⁻¹": [540, 540, 540]}]}], "bonds_by_method_with_64_sites_and_one_k_point_Å": {"mean from C#1 to Si#2, Si#4 and Si#3": {"r²SCAN": 1.972, "HSE06": 1.967, "PBEsol": 1.967, "RPBE": 1.972}}, "host_crystal": {"primitive_cell_Å": ["0.0000 2.7221 -2.7221", "-2.7221 -2.7221 0.0000", "0.0000 2.7221 2.7221"], "supercell_matrices": {"216 sites": [[-3, -6, -3], [-3, 0, 3], [-3, 0, -3]], "64 sites": [[-2, -4, -2], [-2, 0, 2], [-2, 0, -2]]}}, "run_times": ["r²SCAN relaxation, force constants and local modes, in VASP, in the main cell (216 atoms): 3,338 s on 32 vCPUs (AMD EPYC).", "r²SCAN relaxation and displacements, in VASP, in the small cell (64 atoms): 464 s on 16 vCPUs (AMD EPYC).", "HSE06 relaxation and displacements, in VASP, in the small cell (64 atoms): 1,145 s on 16 vCPUs (AMD EPYC).", "PBEsol relaxation and displacements, in VASP, in the small cell (64 atoms): 141 s on 16 vCPUs (AMD EPYC).", "RPBE relaxation and displacements, in VASP, in the small cell (64 atoms): 163 s on 16 vCPUs (AMD EPYC).", "r²SCAN single point at another spin, in VASP, in the small cell (64 atoms): 73 s on 16 vCPUs (Intel Xeon)."]}